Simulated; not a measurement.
{"formula": "AlCr4Te8", "space_group": "F-43m", "property": "magnetic ground state among collinear orders", "method": {"name": "r²SCAN+rVV10", "program": "dft", "known_error": "On metals of V to Ni other than oxides and halides in our tests, it told rightly whether a magnet has a net moment or is an antiferromagnet in 82 of 96, made strong magnets' net moments 14% too large on average, and gave moments to 13 of 22 that have no magnetic order. Its competing phases and elements may have used any of our builds. Put on one zero, their energies agreed within 0.13 meV per atom in nine of ten, but about one magnetic run in fifty ended in another state."}, "notes": ["The moments are spins alone, and a site's is that within a sphere whose radius is about 0.4 of its atom's shortest bond.", "A label such as Te1 counts that element's sites, in the structure's order.", "The values with spin–orbit coupling rest on a further run, with no atom moved and the spins started along c. All the others leave it out.", "The polarisation is averaged over about 0.1 eV.", "Moments that are too large can reverse the polarisation's sign, as they do in iron.", "In our tests, without rVV10, r²SCAN made most magnetic metals' net moments too large, a few by over half. A weak moment can be several times too large, and even a large one may not be real."], "caution": "Some of these results are doubtful; see the notes after them.", "structure": {"cell": {"a": 11.238}, "sites": [["Al", "4a", 0, 0, 0], ["Cr", "16e", 0.3813, 0.3813, 0.3813], ["Te", "16e", 0.1346, 0.1346, 0.1346], ["Te", "16e", 0.6207, 0.6207, 0.6207]], "relaxed_in": "r²SCAN+rVV10", "starting_structure": "a guess, made by putting other elements into another crystal's structure, and relaxing or resizing it with learned potentials"}, "values": {"magnetic_order": "ferromagnetic", "kind_of_order_is_decided_in_this_method": true, "net_moment_μB_per_formula_unit": 11.2, "magnetisation_T": 0.37, "site_moments_μB": {"Cr": 3.1, "Te1": -0.12, "Te2": -0.22}, "spin_polarisation_at_fermi_level_percent": 65, "with_spin_orbit": {"sizes_of_spin_moments_μB": {"Cr": 3.11, "Te": 0.16}, "net_spin_moment_μB_per_formula_unit": 11.47}, "without_it_on_the_same_k_points": {"sizes_of_spin_moments_μB": {"Cr": 3.1, "Te": 0.16}, "net_spin_moment_μB_per_formula_unit": 11.37}, "list_of_orders": [{"order": "parallel spins", "energy_meV_per_magnetic_atom": 0}, {"order": "spins opposed in none of the Cr–Cr pairs at 3.77 Å, half at 4.17 Å and half at 6.89 Å", "energy_meV_per_magnetic_atom": 8.8}, {"order": "spins opposed in none of the Cr–Cr pairs at 3.77 Å, 2/3 at 4.17 Å and 2/3 at 6.89 Å", "energy_meV_per_magnetic_atom": 12.1}, {"order": "spins opposed in 2/3 of the Cr–Cr pairs at 3.77 Å, none at 4.17 Å and 2/3 at 6.89 Å", "energy_meV_per_magnetic_atom": 44}]}, "ground_state": {"method": "r²SCAN+rVV10", "program": "dft", "energy_above_hull_meV_per_atom": 15}, "notes_on_the_results": {"notes": ["By their coarse meshes of k-points, the list's energies can be several meV off.", "This is the lowest state found from six collinear starts. The list's distances and energies, per Cr, are from rougher runs with fewer k-points, on the structure relaxed from parallel spins. With the full k-points, and relaxed only where that promised a gain, the best other state lies 8.4 meV per Cr higher. The list leaves out further states, from +63 up.", "It isn't a half-metal: the minority spin has a gap of 0.25 eV, but the Fermi level lies 0.21 eV below it.", "Spin–orbit coupling takes the ground state's density of states at the Fermi level from 0.39 to 0.30 per eV per atom."]}}